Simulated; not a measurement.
{"formula": "FrYS2", "space_group": "R-3m", "property": "Bader charges", "method": {"name": "r²SCAN+rVV10, with Bader's analysis of the density", "program": "our DFT code", "known_error": "In our tests on over 100 crystals, our DFT code's and VASP's mean charges of an element differed by 0.01 e in the median, and by about 0.3 e at most, in perchlorates, where our DFT code's match a calculation with all the electrons."}, "notes": ["A Bader charge is not an oxidation state: in a salt it's usually smaller, and in an alloy it also counts how the atoms share the space.", "Our own script averages the atoms' charges, and gives any maximum of the density on a bond between two like atoms of a non-metal or metalloid to those atoms.", "The values leave out spin–orbit coupling.", "The remaining notes are on the crystal's structure and ground state.", "Nearly all the compounds of Fr from which the hull is built are copies of like elements' compounds, so a missing competing phase is likelier than usual.", "The gap in r²SCAN+rVV10 is typically 20 to 30% too narrow, by our tests."], "values": {"mean_charges_e": {"Fr": 0.79, "Y": 2.04, "S": -1.42}, "mean_basin_volumes_Å3": {"Fr": 37.9, "Y": 14.8, "S": 32.5}}, "structure": {"cell": {"a": 4.078, "c": 24.515}, "sites": [["Fr", "3a", 0, 0, 0], ["Y", "3b", 0, 0, 0.5], ["S", "6c", 0, 0, 0.2263]], "relaxed_in": "r²SCAN+rVV10", "starting_structure": "a guess, made by putting other elements into another crystal's structure, with its cell estimated from like compounds, by learned potentials and a fit to DFT's volumes"}, "ground_state": {"method": "r²SCAN+rVV10", "program": "our DFT code", "energy_above_hull_meV_per_atom": 0, "magnetic_order": "none"}, "run_times": {"this_property": ["Our DFT code, r²SCAN+rVV10 single point with Bader charges (4 atoms, 392 k-points): 6 s on 4 vCPUs (AMD EPYC)."]}}